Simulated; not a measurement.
{"material": "P2/c ScNbO₄(11-1) on P2₁/c HfO₂(11-1)", "family": "junctions of semiconductors and insulators", "design": {"substrate": "HfO2", "film": "ScNbO4", "fit": 1}, "method": "One abrupt interface between two stoichiometric slabs in vacuum, at 0 K, with the film strained to the substrate. Indices are on the axes of each space group's standard setting. Each crystal was relaxed beforehand in r²SCAN+rVV10 in VASP. The learned potential PET-MAD ranked its faces and endings, and with D3 chose the arrangement, and but for magnetic metals and some other magnets set the film's thinning and inner displacements and each slab's far face, which DFT holds as they are. r²SCAN+rVV10 in our DFT code (PAW, 480 eV, dipole correction) relaxed up to 6 Å on each side of the interface, and the same atoms of each slab alone, for up to three pairs of endings. The values are those of the pair with the highest work of separation less the cost of its two cuts, which is the potential's less what the bare slabs gain in DFT. Band edges are those of the unstrained bulk crystals in HSE06, plus any spin–orbit shift from r²SCAN in VASP, lined up by the atoms' potentials in each slab's middle, and followed to the interface along any field there.", "check_against_measurements": {"summary": "The valence offsets were compared with published measurements on 103 pairs, whatever face was measured, and the conduction offsets on 40, many of them derived from measured gaps. They were 0.91 and 0.93 eV off (root mean square). Half of the valence offsets were within 0.38 eV, but 19 missed by over 1 eV, and the worst by 3.9 eV. Sorted afterwards, those with a face that is said to be made neutral by a partly filled plane, or with a warning of a field, did no better than predicting no change, and those with a gap of over 6 eV were about 1.2 eV off. The work and the dipole are unchecked. About a fifth of the library was added after this comparison: most of its magnets, ordered alloys and semimetals, every crystal of over 24 atoms, and those with Pr, Nd or a noble gas.", "properties": {"valence offset": {"bar": "missed, with a mean error in a change of 0.92 eV, against a bar of 0.35 and 1.76 for predicting no change", "least_change_taken_as_resolved": "0.95 eV"}, "conduction offset": {"bar": "missed, with a mean error in a change of 0.70 eV, against a bar of 0.35 and 1.42 for predicting no change", "least_change_taken_as_resolved": "0.95 eV"}}}, "warnings": ["Nothing tests how far the two crystals would react in time, or whether this interface could be grown. Other faces, endings or oxygen contents can give very different values."], "caution": "Some of these results are doubtful; see the notes after them.", "substrate": {"formula": "HfO2", "space_group": "P2_1/c", "lattice_lengths_A": [5.093, 5.17, 5.267], "face": "(11-1)", "cells_in_the_ending": 1, "outer_planes_before_relaxing": "O, O₂ at 0.5 Å, Hf₂O at 1.0 Å, Hf₂O at 1.4 Å", "on_the_relaxed_bare_face": "each element's outermost atom lies at a depth of 0.0 Å for O and 0.9 Å for Hf", "hse06_gap_eV": 5.67, "r2scan_rvv10_gap_without_spin_orbit_coupling_eV": 4.57, "spin_orbit_coupling_included": true, "bare_ionisation_energy_eV": 7.94, "bare_electron_affinity_eV": 2.28}, "film": {"formula": "ScNbO4", "space_group": "P2/c", "lattice_lengths_A": [4.818, 5.673, 5.089], "face": "(11-1)", "cells_in_the_ending": 1, "outer_planes_before_relaxing": "O₂, O at 0.4 Å, ScNbO₂ at 1.1 Å, ScNb at 1.4 Å", "on_the_relaxed_bare_face": "each element's outermost atom lies at a depth of 0.0 Å for O, 1.0 Å for Sc and 1.0 Å for Nb", "note": "The lattice lengths are the unstrained crystal's, and the bare levels the strained film's.", "hse06_gap_eV": 5.14, "r2scan_rvv10_gap_without_spin_orbit_coupling_eV": 4.0, "spin_orbit_coupling_included": true, "bare_ionisation_energy_eV": 8.61, "bare_electron_affinity_eV": 3.48}, "fit": "1 cell of ScNbO₄(11-1) on 1 of HfO₂(11-1), with [101] along [101], in 43.6 Å² and 156 atoms; the film is strained by −2.5% and −3.6% in the plane and +2.8% along its normal", "values": {"valence_offset_eV": -0.47, "conduction_offset_eV": -1.0, "work_of_separation_J_per_m2": 2.09, "shortest_distance_across_A": 2.02, "interface_dipole_eV": 0.2, "alignment": "staggered (type II), with the lower conduction edge in ScNbO₄ and the higher valence edge in HfO₂"}, "standard_errors": {}, "definitions": {"valence_offset_eV": "The film's valence edge less the substrate's.", "conduction_offset_eV": "The film's conduction edge less the substrate's.", "work_of_separation_J_per_m2": "The energy to part the interface into two relaxed slabs, with the film still strained.", "shortest_distance_across_A": "The shortest distance between an atom of the substrate and one of the film.", "interface_dipole_eV": "How far joining raises the film's levels against the substrate's, from where a common vacuum level puts them."}, "search": ["the learned potential PET-MAD, with D3's dispersion, relaxed 32 placings, and has a work of separation of 2.09 J/m² for this one", "HfO₂ ends, before relaxing and in one cell of its face, in O, O₂ at 0.5 Å, Hf₂O at 1.0 Å, Hf₂O at 1.4 Å", "ScNbO₄ ends, before relaxing and in one cell of its face, in O₂, O at 0.4 Å, ScNbO₂ at 1.1 Å, ScNb at 1.4 Å"], "other_endings": [], "bonding": "shortest distance across 2.02 Å (Sc–O, the film's atom first); contacts within 1.17 times their covalent radii and 0.7 Å of both atoms' shortest: Sc–O 2.3 per nm² at 2.02 Å, O–Hf 6.9 per nm² at 2.05–2.21 Å, Nb–O 4.6 per nm² at 2.10–2.48 Å", "structure": {"cell_A": [[6.701, 0.0, 0.0], [3.217, 6.506, 0.0], [0.0, 0.0, 53.76]], "symbols": "O O O Hf O Hf Hf O Hf O O O O O O Hf O Hf Hf O Hf O O O O O O Hf O Hf Hf O Hf O O O O O O Hf O Hf Hf O Hf O O O O O O Hf O Hf Hf O Hf O O O O O O Hf O Hf Hf O Hf O O O O O O Sc Nb O O Nb Sc O O O O O O Sc Nb O O Nb Sc O O O O O O Sc Nb O O Nb Sc O O O O O O Sc Nb O O Nb Sc O O O O O O Sc Nb O O Nb Sc O O O O O O Sc Nb O O Nb Sc O O O O O O Sc Nb O O Nb Sc O O O", "substrate_atoms": 72, "positions_from_the_learned_potential_A": [[4.36, 2.14, 7.06], [1.39, 1.3, 7.5], [6.09, 4.48, 7.6], [6.1, 2.25, 7.95], [5.95, 0.16, 8.01], [4.46, 5.87, 8.23], [7.86, 5.16, 8.51], [3.08, 4.29, 8.16], [2.99, 2.24, 8.49], [3.2, 0.11, 9.01], [7.71, 3.19, 9.21], [4.91, 2.4, 9.55], [4.22, 6.13, 10.19], [8.16, 5.44, 10.57], [2.74, 2.02, 10.79], [6.17, 6.36, 11.11], [5.99, 4.32, 11.27], [7.93, 3.39, 11.35], [4.69, 2.76, 11.54], [6.63, 1.84, 11.65], [9.64, 6.34, 11.82], [3.19, 4.17, 12.12], [4.45, 0.74, 12.32], [4.88, 6.46, 12.7], [7.72, 3.81, 13.36], [4.93, 3.02, 13.73], [9.41, 6.12, 13.94], [2.96, 3.93, 14.25], [2.76, 1.91, 14.39], [4.7, 1.02, 14.51], [1.47, 0.35, 14.68], [6.62, 5.97, 14.8], [6.43, 3.94, 14.94], [6.67, 1.76, 15.25], [4.45, 4.85, 15.46], [8.36, 4.06, 15.83], [4.5, 1.42, 16.5], [1.71, 0.63, 16.87], [6.19, 3.72, 17.08], [6.44, 1.54, 17.39], [9.46, 6.02, 17.53], [4.7, 5.13, 17.65], [8.17, 4.46, 17.82], [3.4, 3.57, 17.94], [3.21, 1.55, 18.08], [6.67, 5.87, 18.39], [1.23, 2.46, 18.6], [5.15, 1.66, 18.97], [4.5, 5.53, 19.64], [8.42, 4.71, 20.02], [2.98, 1.34, 20.21], [6.43, 5.65, 20.54], [6.24, 3.64, 20.76], [1.48, 2.73, 20.8], [4.95, 2.05, 20.98], [6.86, 1.17, 21.0], [3.21, 5.67, 21.23], [3.46, 3.46, 21.59], [4.71, 0.05, 21.74], [5.13, 5.91, 22.1], [8.0, 2.92, 22.82], [5.22, 2.21, 23.18], [2.99, 5.45, 23.36], [3.21, 3.18, 23.72], [3.08, 1.2, 24.18], [4.98, 0.27, 23.99], [4.95, 6.1, 24.14], [6.85, 5.23, 24.01], [6.71, 3.25, 24.38], [6.96, 1.04, 24.89], [4.72, 4.1, 24.79], [1.9, 3.6, 25.21], [0.78, 0.37, 46.48], [3.63, 0.54, 46.7], [5.97, 2.71, 46.52], [4.13, 2.4, 45.69], [5.77, 5.98, 45.65], [2.18, 3.13, 45.99], [4.4, 4.54, 45.65], [7.35, 2.04, 45.58], [9.25, 5.33, 45.46], [7.21, 5.02, 44.89], [5.78, 0.75, 44.66], [2.21, 0.79, 44.38], [4.22, 2.55, 43.63], [7.09, 2.61, 43.64], [2.65, 4.78, 43.42], [7.39, 4.45, 42.78], [5.72, 1.28, 42.77], [5.42, 5.1, 42.73], [4.33, 0.08, 42.4], [3.98, 3.99, 42.35], [2.39, 0.75, 42.34], [0.41, 0.49, 41.79], [2.46, 2.65, 41.6], [5.35, 2.68, 41.42], [7.5, 4.47, 40.65], [3.62, 4.54, 40.49], [2.55, 0.11, 40.28], [3.82, 6.39, 39.65], [2.21, 3.16, 39.7], [5.34, 0.46, 39.6], [7.48, 2.0, 39.39], [7.12, 5.81, 39.29], [5.51, 2.58, 39.34], [3.56, 2.35, 38.71], [5.72, 4.43, 38.51], [8.53, 4.5, 38.34], [3.98, 6.29, 37.57], [6.79, 6.36, 37.4], [5.73, 1.93, 37.2], [3.79, 1.7, 36.56], [5.39, 4.98, 36.62], [1.81, 2.28, 36.52], [3.96, 3.82, 36.3], [7.09, 1.13, 36.21], [8.69, 4.4, 36.26], [6.74, 4.17, 35.63], [8.9, 6.25, 35.42], [5.01, 6.32, 35.26], [3.94, 1.6, 34.49], [6.76, 1.67, 34.32], [2.21, 3.75, 34.12], [6.96, 3.52, 33.48], [5.35, 0.29, 33.54], [4.99, 4.1, 33.44], [7.14, 5.64, 33.22], [3.56, 2.94, 33.13], [5.17, 6.22, 33.18], [3.22, 5.99, 32.55], [2.16, 1.56, 32.34], [4.97, 1.63, 32.18], [6.97, 3.38, 31.33], [3.3, 3.5, 31.27], [5.38, 5.67, 31.03], [3.45, 5.3, 30.28], [1.87, 2.1, 30.47], [8.22, 6.06, 30.43], [7.15, 0.96, 30.11], [6.81, 4.91, 30.09], [5.23, 1.81, 30.15], [3.27, 1.34, 29.51], [5.11, 3.81, 29.2], [8.36, 3.64, 29.31], [3.27, 5.41, 27.91], [6.76, 5.33, 28.14], [5.47, 1.26, 28.17], [3.48, 0.85, 27.4], [5.02, 4.27, 27.26], [1.48, 1.7, 27.48], [3.7, 2.96, 27.07], [6.72, 0.63, 26.95], [8.43, 3.76, 27.22], [6.44, 3.25, 26.5], [4.92, 0.17, 26.03], [5.11, 6.04, 26.33]], "relaxed_positions_A": [[4.36, 2.14, 7.06], [1.39, 1.3, 7.5], [6.09, 4.48, 7.6], [6.1, 2.25, 7.95], [5.95, 0.16, 8.01], [4.46, 5.87, 8.23], [7.86, 5.16, 8.51], [3.08, 4.29, 8.16], [2.99, 2.24, 8.49], [3.2, 0.11, 9.01], [7.71, 3.19, 9.21], [4.91, 2.4, 9.55], [4.22, 6.13, 10.19], [8.16, 5.44, 10.57], [2.74, 2.02, 10.79], [6.17, 6.36, 11.11], [5.99, 4.32, 11.27], [7.93, 3.39, 11.35], [4.69, 2.76, 11.54], [6.63, 1.84, 11.65], [9.64, 6.34, 11.82], [3.19, 4.17, 12.12], [4.45, 0.74, 12.32], [4.88, 6.46, 12.7], [7.72, 3.81, 13.36], [4.93, 3.02, 13.73], [9.41, 6.12, 13.94], [2.96, 3.93, 14.25], [2.76, 1.91, 14.39], [4.7, 1.02, 14.51], [1.47, 0.35, 14.68], [6.62, 5.97, 14.8], [6.43, 3.94, 14.94], [6.67, 1.76, 15.25], [4.45, 4.85, 15.46], [8.36, 4.06, 15.83], [4.5, 1.42, 16.5], [1.71, 0.63, 16.87], [6.19, 3.72, 17.08], [6.44, 1.54, 17.39], [9.46, 6.02, 17.53], [4.7, 5.13, 17.65], [8.17, 4.46, 17.82], [3.4, 3.57, 17.94], [3.21, 1.55, 18.08], [6.67, 5.87, 18.39], [1.23, 2.46, 18.6], [5.15, 1.66, 18.97], [4.5, 5.53, 19.64], [8.42, 4.72, 20.02], [2.98, 1.34, 20.22], [6.44, 5.65, 20.54], [6.24, 3.64, 20.75], [1.49, 2.72, 20.8], [4.96, 2.05, 20.97], [6.87, 1.17, 21.01], [3.21, 5.67, 21.22], [3.47, 3.47, 21.59], [4.71, 0.05, 21.74], [5.13, 5.91, 22.1], [8.01, 2.92, 22.81], [5.22, 2.21, 23.18], [3.0, 5.45, 23.36], [3.22, 3.19, 23.71], [3.08, 1.2, 24.19], [4.99, 0.27, 23.98], [4.95, 6.11, 24.12], [6.85, 5.23, 24.0], [6.71, 3.26, 24.37], [6.96, 1.05, 24.88], [4.73, 4.11, 24.79], [1.91, 3.6, 25.21], [0.78, 0.36, 46.47], [3.63, 0.54, 46.7], [5.97, 2.71, 46.51], [4.13, 2.39, 45.69], [5.77, 5.98, 45.65], [2.18, 3.12, 45.99], [4.4, 4.53, 45.64], [7.35, 2.04, 45.57], [9.25, 5.33, 45.45], [7.21, 5.01, 44.88], [5.78, 0.75, 44.65], [2.21, 0.79, 44.37], [4.22, 2.55, 43.63], [7.09, 2.61, 43.64], [2.65, 4.78, 43.41], [7.39, 4.44, 42.77], [5.72, 1.27, 42.76], [5.42, 5.1, 42.72], [4.33, 0.08, 42.39], [3.98, 3.99, 42.35], [2.39, 0.74, 42.33], [0.41, 0.48, 41.78], [2.46, 2.65, 41.59], [5.36, 2.68, 41.41], [7.5, 4.46, 40.64], [3.62, 4.54, 40.48], [2.55, 0.11, 40.27], [3.83, 6.39, 39.64], [2.21, 3.15, 39.69], [5.34, 0.46, 39.6], [7.48, 2.0, 39.38], [7.12, 5.81, 39.28], [5.51, 2.57, 39.34], [3.56, 2.35, 38.71], [5.72, 4.43, 38.5], [8.53, 4.5, 38.33], [3.98, 6.28, 37.56], [6.79, 6.36, 37.4], [5.73, 1.93, 37.19], [3.79, 1.7, 36.56], [5.39, 4.97, 36.61], [1.82, 2.28, 36.51], [3.96, 3.81, 36.3], [7.09, 1.12, 36.2], [8.69, 4.39, 36.25], [6.74, 4.17, 35.62], [8.9, 6.24, 35.42], [5.01, 6.32, 35.25], [3.94, 1.59, 34.48], [6.76, 1.67, 34.31], [2.21, 3.75, 34.11], [6.97, 3.52, 33.47], [5.35, 0.28, 33.53], [4.99, 4.1, 33.43], [7.14, 5.63, 33.21], [3.56, 2.94, 33.12], [5.17, 6.21, 33.17], [3.22, 5.99, 32.54], [2.16, 1.56, 32.33], [4.97, 1.63, 32.17], [6.98, 3.38, 31.33], [3.3, 3.5, 31.25], [5.38, 5.66, 31.02], [3.44, 5.29, 30.26], [1.86, 2.1, 30.46], [8.22, 6.05, 30.42], [7.14, 0.96, 30.11], [6.81, 4.91, 30.08], [5.21, 1.81, 30.13], [3.26, 1.34, 29.5], [5.13, 3.8, 29.19], [8.36, 3.65, 29.3], [3.29, 5.41, 27.91], [6.76, 5.34, 28.13], [5.47, 1.26, 28.16], [3.48, 0.86, 27.38], [5.03, 4.27, 27.25], [1.48, 1.71, 27.48], [3.7, 2.96, 27.06], [6.73, 0.63, 26.93], [8.44, 3.78, 27.21], [6.44, 3.24, 26.5], [4.94, 0.14, 26.02], [5.11, 6.05, 26.33]], "largest_force_eV_per_A": 0.011}, "notes_on_the_results": {"warnings": ["The joined cell has rearranged, moving an atom of O in ScNbO₄ by 1.5 Å, and another search could end elsewhere."]}, "run_times": ["structure search with the learned potential PET-MAD and D3 (156 atoms): 446 s on 16 vCPUs (AMD EPYC).", "r²SCAN+rVV10 potentials and edges of a bulk crystal in our DFT code, 2 runs (12 atoms): 5 to 13 s each on 16 vCPUs (AMD EPYC).", "HSE06 band edges of a bulk crystal in our DFT code, 2 runs (12 atoms): 7 to 9 s each on 16 vCPUs (AMD EPYC).", "r²SCAN+rVV10 relaxation of a slab in our DFT code, 3 runs (72 to 156 atoms): 111 to 919 s each on 16 vCPUs (Intel Xeon).", "r²SCAN+rVV10 single point of a slab in our DFT code, 3 runs (72 to 156 atoms): 56 to 518 s each on 16 vCPUs (Intel Xeon)."]}